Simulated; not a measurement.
{"property": "ideal tensile strength", "host": "Cu", "host_structure": "fcc", "load": "tension along [1 1 0]", "guest": "Nb on 1 of 16 Cu sites", "cell": "Cu15Nb", "series": ["The ideal strength of fcc Cu in tension along [1 1 0], with a guest on 1 of 16 Cu sites", "The ideal strength of fcc Cu in tension along [1 1 0], by its share of Nb on Cu sites"], "definition": "The crystal is stretched along [1 1 0], which is z, with its atoms and the other five stresses relaxed. The x axis is along [0 0 1]. The guests form an ordered, neutral superlattice, whether or not so much would dissolve. Its planes of guests can set the peak, so a random solution's strength may be quite different. The ideal strength is the first peak of the true stress against the engineering strain, along a path that keeps the cell's periodicity and the symmetry that the load leaves. It is an upper bound for a crystal with no defects, and real ones usually fail far below it.", "method": "r²SCAN, PBEsol and RPBE each relaxed the crystal and followed its own path, in VASP 6.6.1 (a patched build), in a cell of 16 atoms with 729 k-points and Methfessel–Paxton smearing of 0.5 eV. All values are from plane waves to 600 eV and the PAW datasets Cu_GW and Nb_sv_GW. Stresses were corrected for the basis's Pulay stress. An optimiser of ours relaxed whatever the load's symmetry leaves free, until what was left should change the stress by about 1% or 0.02 GPa, though a point, even the peak, can be some 6% high where the crystal is about to give way. The highest point was then nudged, within that symmetry, and relaxed again more tightly. A fall of under 2% or 0.12 GPa isn't counted as a peak. The peak is the highest calculated point, so its strain can be off by half a step, and its stress can be about 2% low. The runs had no spin, and at the highest stress a start from parallel moments found no lower state. With no load, the cell was also relaxed from a shake, which found nothing over 0.015 eV lower. The pure host's path, on its own usual k-mesh, was tested near its highest stress, and further back if it was unstable there. The test took the phonons by finite displacements (Phonopy), at the 32 wavevectors of a supercell of 32 atoms with 288 k-points, and long waves in every direction from the elastic constants under that stress. It misses instabilities at other wavevectors, and any that has healed by that strain. Wavevectors are in the conventional cell's reciprocal vectors. There is no spin–orbit coupling, zero-point motion or temperature.", "known_errors": "Values of this sort haven't been checked against measurements. In a sample of cases, a finer k-mesh with less smearing moved most peaks by under 1%, but several metals' by up to 7%. Where a curve pauses, the mesh can also decide whether that pause counts as the first peak, and so change the value severalfold. Single points in a second code, our DFT code, on the same structures gave most peak stresses within 2%, and all over 1 GPa within 6%. A metal's first slope is less certain than its peak. In tests of a metal with a guest, the finer mesh moved changes from the pure host of under 20% by up to 2 percentage points, so a smaller change means little.", "peak_stress_GPa": {"r2SCAN": 4.1, "PBEsol": 4.42, "RPBE": 3.67}, "agreement": "The methods span 0.75 GPa, or 18% of their mean size.", "strain_at_the_peak_percent": {"r2SCAN": 6.2, "PBEsol": 6.8, "RPBE": 6.8}, "how_the_path_ends": {"r2SCAN, PBEsol and RPBE": "The stress passes through a smooth peak."}, "earlier_instability": "Whether a distortion that the path forbids sets in earlier wasn't tested. In r²SCAN, in the pure host, no tested phonon or long wave is clearly unstable at a strain of 6.2%, where the stress is 98% of its highest.", "pure_host_peak_stress_on_the_same_k_points_GPa": {"r2SCAN": 5.43, "PBEsol": 5.67, "RPBE": 4.43}, "change_from_the_pure_host_percent": {"r2SCAN": -24.4, "PBEsol": -22.1, "RPBE": -17.2}, "agreement_on_the_change": "The methods agree on the sign. They span 7.2 percentage points, or 34% of their mean size.", "unstrained_crystal": {"space_group": "Im-3m (229)", "conventional_cell_to_which_the_indices_refer_as_a_mean_over_the_supercell": {"r2SCAN": {"a_ang": 3.626}, "PBEsol": {"a_ang": 3.614}, "RPBE": {"a_ang": 3.721}}, "volume_that_the_guest_adds_good_to_about_1_r2SCAN_ang3": 8.3, "structure_r2SCAN": {"cell_ang": [[3.626, 0.0, 5.129], [3.626, -5.129, 0.0], [3.626, 5.129, 0.0]], "atoms_ang": ["Cu 1.843 1.303 1.303", "Cu 3.626 2.564 2.564", "Cu 5.410 3.825 3.825", "Cu 1.843 -1.303 1.303", "Cu 3.626 0.000 2.522", "Cu 5.469 1.303 3.825", "Cu 3.626 2.522 0.000", "Cu 3.626 -2.564 2.564", "Cu 5.469 -1.303 3.825", "Cu 3.626 0.000 0.000", "Cu 5.410 1.303 1.303", "Cu 5.410 -3.825 3.825", "Cu 3.626 -2.522 0.000", "Cu 5.410 -1.303 1.303", "Cu 7.253 0.000 2.606", "Nb 0.000 0.000 0.000"]}}, "path_r2SCAN": {"columns": ["strain_percent", "stress_GPa", "energy_meV_per_atom", "volume_change_percent", "strain_along_x_percent", "strain_along_y_percent", "the_Cu–Cu_bond_that_stretches_most_ang"], "rows": ["0.0 | 0.01 | 0.0 | 0.0 | 0.0 | 0.0 | 2.522", "1.0 | 1.22 | 0.5 | 0.2 | -0.9 | 0.2 | 2.554", "2.5 | 2.59 | 2.6 | 0.6 | -2.3 | 0.5 | 2.601", "5.0 | 3.91 | 8.7 | 1.0 | -5.0 | 1.2 | 2.684", "6.2 | 4.1 | 12.3 | 1.1 | -6.4 | 1.7 | 2.727", "7.5 | 4.01 | 15.9 | 1.1 | -8.1 | 2.4 | 2.768", "10.0 | 2.62 | 21.9 | 0.8 | -12.4 | 4.7 | 2.851"]}, "path_PBEsol_strain_percent_and_stress_GPa": "0.0 0.01; 1.0 1.27; 2.5 2.74; 5.0 4.11; 6.2 4.37; 6.8 4.42; 7.5 4.35; 10.0 3.09", "path_RPBE_strain_percent_and_stress_GPa": "0.0 0.01; 1.0 1.0; 2.5 2.17; 5.0 3.29; 6.2 3.58; 6.8 3.67; 7.5 3.59; 10.0 2.75", "at_the_highest_stress_r2SCAN": {"space_group": "Fmmm (69)", "stresses_xx_yy_zz_yz_xz_xy_GPa_tension_positive": [0.0, 0.0, 4.1, 0.0, 0.0, 0.0], "bonds_in_the_cell_with_their_lengths_unstrained_and_here_ang": ["2 Cu–Cu: 2.52 to 2.73", "4 Cu–Cu: 2.61 to 2.80", "4 Cu–Cu: 2.56 to 2.72", "4 Cu–Cu: 2.52 to 2.65", "2 Cu–Nb: 2.61 to 2.72", "2 Cu–Cu: 2.52 to 2.58", "4 Cu–Cu: 2.56 to 2.61", "7 more sets", "8 Cu–Cu: 2.56 to 2.53", "8 Cu–Cu: 2.52 to 2.48", "8 Cu–Cu: 2.61 to 2.55"], "structure": {"cell_ang": [[3.393, 0.0, 5.449], [3.393, -5.216, 0.0], [3.393, 5.216, 0.0]], "atoms_ang": ["Cu 1.733 1.329 1.398", "Cu 3.393 2.608 2.725", "Cu 5.053 3.887 4.051", "Cu 1.733 -1.329 1.398", "Cu 3.393 0.000 2.727", "Cu 5.126 1.329 4.051", "Cu 3.393 2.583 0.000", "Cu 3.393 -2.608 2.725", "Cu 5.126 -1.329 4.051", "Cu 3.393 0.000 0.000", "Cu 5.053 1.329 1.398", "Cu 5.053 -3.887 4.051", "Cu 3.393 -2.583 0.000", "Cu 5.053 -1.329 1.398", "Cu 6.786 0.000 2.722", "Nb 0.000 0.000 0.000"]}}, "run_times": ["r²SCAN relaxation of the crystal, in VASP, 2 runs (1 atoms): 19 to 227 s each on 16 vCPUs (AMD EPYC).", "r²SCAN relaxations of the crystal with its guest, in VASP (16 atoms): 1,748 s on 32 vCPUs (AMD EPYC).", "r²SCAN relaxations along the path, in VASP, 6 runs (16 atoms): 1,326 to 1,889 s each on 32 vCPUs (AMD EPYC, Intel Xeon).", "r²SCAN relaxations along the path, in VASP, 3 runs (1 atoms): 494 to 1,448 s each on 16 vCPUs (AMD EPYC).", "r²SCAN phonons and stiffness of the unstrained crystal, in VASP (32 atoms): 7,975 s on 32 vCPUs (AMD EPYC).", "r²SCAN phonons and stiffness of the strained crystal, in VASP (32 atoms): 3,327 s on 32 vCPUs (AMD EPYC).", "r²SCAN single point at the peak, and a trial of moments, in VASP (16 atoms): 1,567 s on 32 vCPUs (AMD EPYC).", "PBEsol relaxation of the crystal, in VASP (16 atoms): 282 s on 32 vCPUs (AMD EPYC).", "PBEsol relaxations along the path, in VASP, 3 runs (16 atoms): 874 to 1,476 s each on 32 vCPUs (AMD EPYC, Intel Xeon).", "PBEsol relaxation of the crystal, in VASP (1 atoms): 31 s on 16 vCPUs (AMD EPYC).", "PBEsol relaxations along the path, in VASP (1 atoms): 369 s on 16 vCPUs (AMD EPYC).", "RPBE relaxation of the crystal, in VASP (16 atoms): 371 s on 32 vCPUs (AMD EPYC).", "RPBE relaxations along the path, in VASP, 5 runs (16 atoms): 1,576 to 3,165 s each on 32 vCPUs (AMD EPYC, Intel Xeon).", "RPBE relaxation of the crystal, in VASP (1 atoms): 19 s on 16 vCPUs (AMD EPYC).", "RPBE relaxations along the path, in VASP (1 atoms): 271 s on 16 vCPUs (AMD EPYC)."]}